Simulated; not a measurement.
{"series": "Adsorption of the radicals CH3, NH2, OH and F on GaAs(100)-(2×2), ending in As–S pairs", "what_changes": "the element", "about": "These values are gathered from the members' own records, and the series may have further members that aren't given here. A pair of members is compared in the methods that have both. The methods disagree on it if two put it in opposite orders, each by more than any stated margin, and it's otherwise too close to tell if one is within that margin. Signs are counted likewise. A percentage is null where the mean size is within the margin. Agreement between methods doesn't show that they're right.", "quantities": [{"quantity": "adsorption energy, in eV", "methods_and_checks": ["Plane-wave PAW DFT, with one adsorbate in a periodic slab's cell. A learned potential proposed the poses, r²SCAN+rVV10 relaxed the best, and the other functionals took its lowest structure, which they relaxed again on metals and left as it was elsewhere, so another form may be lower in them. Each value is for the lowest structure found in which the adsorbate stays whole, counted from the clean slab and the free adsorbate, and is negative for binding. A member that reacted in every start, or in effect in its lowest structure, is missing. Reactions weren't searched for and no barrier was calculated, so a member with no remark on a lower product may be only metastable too. Members can also differ in their cell, as each one's coverage shows, and unlike surfaces in their slab's thickness and in how fully they're ended."], "members": [{"member": "NH2", "note": "0.8 per nm²; N bonded to the surface's As at 1.85 Å, with 1 As–S bond of the slab opened; its class is unchecked against measurements", "r²SCAN+rVV10": -1.81, "rev-vdW-DF2": -1.85, "RPBE-D3": -1.66, "HSE06-D3": -1.8, "ωB97M-V": -1.86}, {"member": "OH", "note": "0.8 per nm²; O bonded to the surface's As at 1.87 Å, with 1 As–S bond of the slab opened; this state may have a partly filled band, so its energy may depend more than usual on the coverage; its class is unchecked against measurements; its own record has a doubt", "r²SCAN+rVV10": -2.14, "rev-vdW-DF2": -2.34, "RPBE-D3": -2.05, "HSE06-D3": -1.81}, {"member": "F", "note": "0.8 per nm²; F bonded to the surface's Ga at 1.81 Å, with 1 As–Ga bond of the slab opened; its class is unchecked against measurements", "r²SCAN+rVV10": -3.25, "rev-vdW-DF2": -3.35, "RPBE-D3": -3.05, "HSE06-D3": -2.99, "ωB97M-V": -3.2}], "agreement": {"margin": 0.05, "all methods": {"on_each_member's_sign": {"agree": 3, "disagree": 0}, "on_each_pair's_order": {"agree": 2, "disagree": 0, "too_close_to_tell": 1}}, "rev-vdW-DF2 against r²SCAN+rVV10": {"on_each_member's_sign": {"agree": 3, "disagree": 0}, "on_each_pair's_order": {"agree": 3, "disagree": 0}, "mean_difference": -0.113, "mean_absolute_difference_as_percent_of_the_mean_size": 4.7, "mean_absolute_difference_in_changes_between_members_as_percent_of_their_mean_size": 11.1}, "RPBE-D3 against r²SCAN+rVV10": {"on_each_member's_sign": {"agree": 3, "disagree": 0}, "on_each_pair's_order": {"agree": 3, "disagree": 0}, "mean_difference": 0.147, "mean_absolute_difference_as_percent_of_the_mean_size": 6.1, "mean_absolute_difference_in_changes_between_members_as_percent_of_their_mean_size": 7.6}, "HSE06-D3 against r²SCAN+rVV10": {"on_each_member's_sign": {"agree": 3, "disagree": 0}, "on_each_pair's_order": {"agree": 2, "disagree": 0, "too_close_to_tell": 1}, "mean_difference": 0.2, "mean_absolute_difference_as_percent_of_the_mean_size": 8.3, "mean_absolute_difference_in_changes_between_members_as_percent_of_their_mean_size": 22.2}, "ωB97M-V against r²SCAN+rVV10": {"on_each_member's_sign": {"agree": 2, "disagree": 0}, "on_each_pair's_order": {"agree": 1, "disagree": 0}, "mean_difference": 0.0, "mean_absolute_difference_as_percent_of_the_mean_size": 2.0, "mean_absolute_difference_in_changes_between_members_as_percent_of_their_mean_size": 6.9}}}]}